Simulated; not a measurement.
{"formula": "Nb12SnSb3", "space_group": "Pmmm", "property": "orbital make-up of the electronic states", "method": {"name": "r²SCAN, with Löwdin's projections of the states", "program": "our DFT code", "known_error": "In our tests on 61 crystals, our DFT code and VASP agreed within 0.05 eV on a centre and 1 point on a share nine times in ten, but another choice of orbitals often changes a share by 10 to 60% of itself, and typically moves a centre by 0.1 eV, or by 0.3 for an early metal's d and 0.7 for a metal's p."}, "notes": ["Our DFT code projects the states on free atoms' orbitals, made orthogonal by Löwdin's method, and our own script averages over energy, so counts and shares are approximate.", "A shell's centre is the mean energy of the middle 80% of its filled states, over all its element's atoms, and its marks are the means around their 10% and 90% points. Its count includes its share of the bonds, so a formally empty shell has one too.", "Energies are from the Fermi level, and states are counted down to −17 eV. A shell may have gaps between its marks, so its centre is a mean and needn't be a level. Weight in a distant band can pull a mark far out, and the centre too.", "Densities of states are of both spins, and are converged to about 5%, except beside narrow peaks and in dips. Those at the Fermi level are averaged over about 0.1 eV, so beside a steep edge they take in its tail.", "The rest of the states lies in shells that aren't named, such as most elements' outer s, or in no orbital, as between the atoms. Most metals' empty p shells aren't projected on, so their neighbours' counts and shares take in part of that weight.", "These states are calculated without spin–orbit coupling, which would split Sb 5p and Sn 5p."], "values": {"filled_shells": {"Nb 4d": {"electrons_per_atom": 4.4, "centre_eV": -1.78, "lower_mark_eV": -4.5, "upper_mark_eV": -0.3}, "Sn 5s": {"electrons_per_atom": 1.2, "centre_eV": -8.3, "lower_mark_eV": -8.5, "upper_mark_eV": -5.7}, "Sn 5p": {"electrons_per_atom": 2.9, "centre_eV": -3.04, "lower_mark_eV": -4.7, "upper_mark_eV": -0.9}, "Sb 5s": {"electrons_per_atom": 1.3, "centre_eV": -10.53, "lower_mark_eV": -10.9, "upper_mark_eV": -8.1}, "Sb 5p": {"electrons_per_atom": 3.3, "centre_eV": -4.12, "lower_mark_eV": -5.3, "upper_mark_eV": -1.6}}, "states_at_the_fermi_level_per_eV_per_atom": 0.76, "mean_states_per_eV_per_atom_in_ranges_from_the_fermi_level": {"−1.5 to 0 eV": 1.1, "−0.3 to 0 eV": 1.45, "0 to 0.3 eV": 0.35, "0 to 1.5 eV": 0.43}, "shares_at_the_fermi_level_percent": {"Nb 4d": 88, "Sb 5p": 2, "Sn 5p": 1, "the rest": 8}, "states_at_the_fermi_level_per_eV_per_atom_of_its_element": {"Nb 4d": 0.89, "Sn 5s": 0.021, "Sn 5p": 0.15, "Sb 5s": 0.015, "Sb 5p": 0.086}}, "structure": {"cell": {"a": 5.287, "b": 5.287, "c": 10.575}, "sites": [["Nb", "2m", 0, 0.2478, 0], ["Nb", "2n", 0, 0.2491, 0.5], ["Nb", "2s", 0.5, 0, 0.1259], ["Nb", "2s", 0.5, 0, 0.3746], ["Nb", "4x", 0.2487, 0.5, 0.2512], ["Sn", "1f", 0.5, 0.5, 0], ["Sb", "1h", 0.5, 0.5, 0.5], ["Sb", "2q", 0, 0, 0.2497]], "relaxed_in": "r²SCAN", "starting_structure": "a guess, made by putting other elements into another crystal's structure, and relaxing or resizing it with learned potentials"}, "ground_state": {"method": "r²SCAN", "program": "our DFT code", "energy_above_hull_meV_per_atom": 0, "magnetic_order": "none"}, "notes_on_the_results": {"notes": ["Within 1.5 eV of the Fermi level the density of states, per eV and atom and averaged over about 0.1 eV, is highest (1.48) at −0.20 eV. It stays above half of that from −0.97 to +0.03 eV. Within 1.5 eV of the Fermi level it is lowest (0.26) at +0.30 eV."]}, "run_times": {"this_property": ["Our DFT code, r²SCAN single point with density of states (16 atoms, 196 k-points, 1,183-point k-mesh for the density of states): 54 s on 16 vCPUs (AMD EPYC)."]}}